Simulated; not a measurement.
{"property": "nucleation of a metal on a surface: a small cluster, flat against heaped", "metal": "Ag", "atoms": 5, "substrate": "4H-SiC(0001), with one H on each top Si atom", "series": ["Ag clusters on 4H-SiC(0001), with one H on each top Si atom, by the number of atoms", "Clusters of 5 atoms on 4H-SiC(0001), with one H on each top Si atom, by the metal", "Clusters of 5 Ag atoms, by the substrate"], "slab": "The slab was cut from the bulk crystal, with 4 bilayers and an H-capped back. The lowest bilayer and its H are held. Its cell has 120 atoms. It ends on a hexagonally stacked bilayer, which is one of this polytype's two sorts of terrace.", "method": "Plane-wave PAW DFT, with a dipole correction, a 2×2 k-mesh and 0.03 eV of Gaussian smearing, from which the energies are extrapolated to none. r²SCAN+rVV10 (cutoff 510 eV) chose the structures. PBEsol (510 eV) and rev-vdW-DF2 (510 eV) relaxed those again wherever they give a value, with no wider search. All are on r²SCAN+rVV10's lattice. In the DFT code each final energy had a search for lower electronic states with collinear spins, which doesn't try every magnetic order. There is no spin–orbit, zero-point or thermal term, and no vibrations were calculated. The free atom is in each method's lowest state, which needn't be the real atom's.", "search": "The learned potentials PET-MAD-S v1.6.0 and PET-OMat-S v1.0.0 (with D3) and a third one relaxed 502 random, grown and altered starts, and any that split or came within 4.3 Å of its periodic image was dropped. r²SCAN+rVV10 at 450 eV on a 1×1 k-mesh shifted off Γ began to relax 17 of their low structures, and went on with 8, of which 3 had the full settings. A potential also chose some of the relaxations' steps, but every structure here ends on DFT's own forces (at most 0.06 eV/Å, or 0.08 in the other relaxed methods).", "definitions": "A cluster is heaped if an atom sits on top of others, or stands over 1.2 Å above one and clearly further from the slab, so an upright one counts. Any other is called flat, and can be tilted, puckered or even three-dimensional. Either may be a saddle. One under which a bond of the slab has parted counts apart, as reacted. Reactions, alloying and defects weren't searched for. But for their difference, the energies are of the lower of flat and heaped, and a positive binding is a gain.", "known_errors": "This method missed our own marks against measurements. In r²SCAN+rVV10, dimers' binding on metals had a median error of 47% (0.09 eV; always guessing the measured median gives 34%), too strong in 6 of 14, with the right sign in 10 of 11 changes over 0.1 eV. Lone atoms' binding, nearly all on metals, had a median error of 26% (0.53 eV; always guessing the measured median gives 15%), too strong in 21 of 26, with the right sign in 48 of 62 changes over 0.1 eV. Whether the flat cluster of six is the lower gave the observed wetting in 50 of 59 pairs, and wrongly said 'wets' in 9 and 'does not wet' in 0, while guessing that metals alone are wetted gets 50. No nitride, silica or passivated face was among these. A search of twice the effort from another seed, on 25 random pairs of this sort, ended over 0.1 eV lower for 8 of 129 structures and as much higher for 1 (by at most 1.2 eV, or 11% of that one's binding against free atoms). It found 6 forms that the first hadn't, and missed 3. With a denser mesh (and a metal one layer thicker) or a wider sheet, the binding per atom of 12 clusters of four against free atoms moved by at most 0.09 eV (2%). Heaped less flat moved by at most 0.11 eV (10% of its mean size), but for one case whose new search missed the lowest heap, by 2.0 eV.", "note": "Its flat form's atoms differ in height by 0.8 Å, so that form isn't a level layer.", "energies_eV": {"heaped less flat, for the whole cluster (positive if flat is lower)": {"r²SCAN+rVV10": 0.0}, "binding per atom, against lone adatoms": {"r²SCAN+rVV10": 1.2, "PBEsol": 1.2, "rev-vdW-DF2": 1.16}, "binding of the last atom, against a lone adatom": {"r²SCAN+rVV10": 1.5, "PBEsol": 1.41, "rev-vdW-DF2": 1.37}, "energy per atom over the bulk metal": {"r²SCAN+rVV10": 1.6, "PBEsol": 1.49, "rev-vdW-DF2": 1.36}, "binding per atom, against free atoms": {"r²SCAN+rVV10": 1.57, "PBEsol": 1.6, "rev-vdW-DF2": 1.41}, "binding against two clusters, of 3 and 2 atoms": {"r²SCAN+rVV10": 1.65, "PBEsol": 1.4, "rev-vdW-DF2": 1.45}}, "agreement_on_the_sign": {"binding per atom, against lone adatoms": "all 3 methods agree"}, "changes_of_form": ["In PBEsol the flat cluster became heaped.", "In rev-vdW-DF2 the heaped cluster became flat."], "structures_in_r²SCAN+rVV10": {"surface_cell_ang": [[10.65, 0.0], [-5.33, 9.22]], "flat": {"shape": "planar", "raised_atoms": 0, "distances_between_neighbours_ang": [2.65, 2.65, 2.66, 2.67, 2.71, 2.71, 2.72], "each_atom's_nearest_in_the_slab_ang": ["H 2.77", "H 2.35", "H 2.15", "H 2.10", "H 2.54"], "heights_over_the_clean_slab's_highest_atom_but_H_ang": [4.24, 3.72, 3.49, 3.44, 3.98], "largest_move_of_a_slab_atom_but_H_ang": 0.02, "bader_charge_e": 0.05, "atoms'_Hirshfeld_moments_muB": [0.2, 0.2, 0.1, 0.2, 0.1], "moment_of_the_cell_muB": 1.0, "highest_filled_and_lowest_empty_level_on_the_mesh_from_the_vacuum_eV": [-4.38, -3.94], "binding_within_the_cluster_lifted_off_and_frozen_eV": 6.92, "binding_of_that_frozen_cluster_to_the_slab_eV": 0.94, "distance_to_its_periodic_image_ang": 6.0, "atoms_from_its_middle_ang": ["Ag -0.88 0.02 0.47", "Ag 1.43 1.37 -0.05", "Ag -0.95 2.56 -0.28", "Ag 1.33 -1.33 -0.34", "Ag -0.93 -2.62 0.20"], "nearest_slab_atoms_ang": ["H 2.15 -1.40 -2.27", "H -0.56 3.26 -2.28", "H 2.14 1.70 -2.27", "H -0.55 -2.94 -2.28", "H -0.55 0.15 -2.27", "H -3.18 1.70 -2.27"]}, "heaped": {"shape": "planar", "raised_atoms": 2, "distances_between_neighbours_ang": [2.66, 2.66, 2.67, 2.67, 2.71, 2.71, 2.71], "each_atom's_nearest_in_the_slab_ang": ["H 2.06", "H 3.21", "H 2.23", "H 2.07", "H 3.24"], "heights_over_the_clean_slab's_highest_atom_but_H_ang": [3.31, 4.7, 3.64, 3.3, 4.73], "largest_move_of_a_slab_atom_but_H_ang": 0.02, "bader_charge_e": 0.03, "atoms'_Hirshfeld_moments_muB": [-0.1, -0.2, -0.2, -0.1, -0.2], "moment_of_the_cell_muB": -1.0, "highest_filled_and_lowest_empty_level_on_the_mesh_from_the_vacuum_eV": [-4.23, -3.98], "binding_within_the_cluster_lifted_off_and_frozen_eV": 6.95, "binding_of_that_frozen_cluster_to_the_slab_eV": 0.92, "distance_to_its_periodic_image_ang": 6.4, "atoms_from_its_middle_ang": ["Ag 1.89 1.97 -0.62", "Ag 1.77 -0.30 0.76", "Ag -0.48 0.79 -0.30", "Ag -2.62 -0.78 -0.64", "Ag -0.56 -1.69 0.80"], "nearest_slab_atoms_ang": ["H 1.93 2.96 -2.43", "H -3.46 -0.16 -2.43", "H -0.77 1.40 -2.42", "H -0.75 -1.71 -2.44", "H 1.91 -0.17 -2.44", "H -3.42 -3.21 -2.44", "H 4.56 1.39 -2.44"]}}, "lone_adatom": {"binding_against_the_free_atom_eV": {"r²SCAN+rVV10": 0.37, "PBEsol": 0.4, "rev-vdW-DF2": 0.25}, "in_r²SCAN+rVV10": {"each_atom's_nearest_in_the_slab_ang": ["H 2.24, H 2.28, H 2.37"], "heights_over_the_clean_slab's_highest_atom_but_H_ang": [2.97], "largest_move_of_a_slab_atom_but_H_ang": 0.01, "bader_charge_e": 0.0, "atoms'_Hirshfeld_moments_muB": [0.8], "moment_of_the_cell_muB": 1.0, "highest_filled_and_lowest_empty_level_on_the_mesh_from_the_vacuum_eV": [-4.38, -3.78]}}, "free_atom's_unpaired_electrons": {"r²SCAN+rVV10": 1.0, "PBEsol": 1.0, "rev-vdW-DF2": 1.0, "HSE06+D3(BJ)": 1.0}, "bulk_metal_cohesive_energy_eV": {"r²SCAN+rVV10": 3.17, "PBEsol": 3.09, "rev-vdW-DF2": 2.77}, "clean_slab_in_r²SCAN+rVV10": {"band_edges_from_the_vacuum_on_a_3x3_mesh_through_Gamma_eV": [-6.13, -3.29]}, "other_runs": "Those of the lone adatom, the clean slab and the other references are in this pair's record of two atoms, and each smaller cluster's in its own.", "run_times": ["relaxations with a learned potential, and not DFT, 5 runs (125 atoms): 1 to 20 s each on one shared H100.", "search for a cluster's structures on the learned potential PET-MAD-S v1.6.0 (125 atoms): 1,161 s on 8 vCPUs (AMD EPYC).", "search for a cluster's structures on the learned potential PET-OMat-S v1.0.0 (125 atoms): 862 s on 8 vCPUs (AMD EPYC).", "r²SCAN+rVV10 points of a first look at a cluster, in the DFT code, 7 runs (125 atoms): 70 to 173 s each on 8 vCPUs (AMD EPYC, AMD EPYC 9755, Intel Xeon).", "r²SCAN+rVV10 points of a first look at a cluster (first steps chosen on PET-MAD-S v1.6.0, corrected to them), in the DFT code, 4 runs (125 atoms): 103 to 269 s each on 8 vCPUs (AMD EPYC 9755, Intel Xeon).", "r²SCAN+rVV10 points of a first look at a cluster (first steps chosen on PET-OMat-S v1.0.0, corrected to them), in the DFT code, 6 runs (125 atoms): 120 to 236 s each on 8 vCPUs (AMD EPYC 9755, Intel Xeon).", "r²SCAN+rVV10 points that relax a cluster, in the DFT code, 3 runs (125 atoms): 44 to 96 s each on 8 vCPUs (AMD EPYC, AMD EPYC 9755, Intel Xeon).", "r²SCAN+rVV10 points that relax a cluster (first steps chosen on PET-OMat-S v1.0.0, corrected to them), in the DFT code, 4 runs (125 atoms): 130 to 558 s each on 8 vCPUs (AMD EPYC, AMD EPYC 9755, Intel Xeon).", "r²SCAN+rVV10 points that relax a cluster (first steps chosen on PET-MAD-S v1.6.0, corrected to them), in the DFT code (125 atoms): 456 s on 8 vCPUs (AMD EPYC 9755).", "r²SCAN+rVV10 points that relax a cluster, with the search for lower states (first steps chosen on PET-MAD-S v1.6.0, corrected to them), in the DFT code (125 atoms): 521 s on 16 vCPUs (Intel Xeon).", "r²SCAN+rVV10 points that relax a cluster, with the search for lower states, in the DFT code (125 atoms): 821 s on 16 vCPUs (AMD EPYC 9755).", "r²SCAN+rVV10 points that relax a cluster, with the search for lower states (first steps chosen on PET-OMat-S v1.0.0, corrected to them), in the DFT code (125 atoms): 705 s on 16 vCPUs (Intel Xeon).", "PBEsol points that relax a cluster, with the search for lower states (first steps chosen on PET-MAD-S v1.6.0, corrected to them), in the DFT code (125 atoms): 284 s on 16 vCPUs (AMD EPYC).", "rev-vdW-DF2 points that relax a cluster, with the search for lower states (first steps chosen on PET-MAD-S v1.6.0, corrected to them), in the DFT code (125 atoms): 377 s on 16 vCPUs (Intel Xeon 6975P-C).", "r²SCAN+rVV10 single points of a cluster lifted off its slab, with the search for lower states, in the DFT code, 2 runs (5 atoms): 152 to 211 s each on 8 vCPUs (AMD EPYC, Intel Xeon).", "PBEsol points that relax a cluster, with the search for lower states (first steps chosen on PET-OMat-S v1.0.0, corrected to them), in the DFT code (125 atoms): 370 s on 16 vCPUs (Intel Xeon 6975P-C).", "rev-vdW-DF2 points that relax a cluster, with the search for lower states (first steps chosen on PET-OMat-S v1.0.0, corrected to them), in the DFT code (125 atoms): 404 s on 16 vCPUs (Intel Xeon 6975P-C)."]}